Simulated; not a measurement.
{"material": "F-43m AlAs(100) on Pnma LaYO₃(100)", "family": "junctions of semiconductors and insulators", "design": {"substrate": "LaYO3", "film": "AlAs", "fit": 1}, "method": "One abrupt interface between two stoichiometric slabs in vacuum, at 0 K, with the film strained to the substrate. Indices are on the axes of each space group's standard setting. Each crystal was relaxed beforehand in r²SCAN+rVV10 in VASP. The learned potential PET-MAD ranked its faces and endings, and with D3 chose the arrangement, and but for magnetic metals and some other magnets set the film's thinning and inner displacements and each slab's far face, which DFT holds as they are. r²SCAN+rVV10 in our DFT code (PAW, 480 eV, dipole correction) relaxed up to 6 Å on each side of the interface, and the same atoms of each slab alone, for up to three pairs of endings. The values are those of the pair with the highest work of separation less the cost of its two cuts, which is the potential's less what the bare slabs gain in DFT. Band edges are those of the unstrained bulk crystals in HSE06, plus any spin–orbit shift from r²SCAN in VASP, lined up by the atoms' potentials in each slab's middle, and followed to the interface along any field there.", "check_against_measurements": {"summary": "The valence offsets were compared with published measurements on 103 pairs, whatever face was measured, and the conduction offsets on 40, many of them derived from measured gaps. They were 0.91 and 0.93 eV off (root mean square). Half of the valence offsets were within 0.38 eV, but 19 missed by over 1 eV, and the worst by 3.9 eV. Sorted afterwards, those with a face that is said to be made neutral by a partly filled plane, or with a warning of a field, did no better than predicting no change, and those with a gap of over 6 eV were about 1.2 eV off. The work and the dipole are unchecked. About a fifth of the library was added after this comparison: most of its magnets, ordered alloys and semimetals, every crystal of over 24 atoms, and those with Pr, Nd or a noble gas.", "properties": {"valence offset": {"bar": "missed, with a mean error in a change of 0.92 eV, against a bar of 0.35 and 1.76 for predicting no change", "least_change_taken_as_resolved": "0.95 eV"}, "conduction offset": {"bar": "missed, with a mean error in a change of 0.70 eV, against a bar of 0.35 and 1.42 for predicting no change", "least_change_taken_as_resolved": "0.95 eV"}}}, "known_limit": "Our DFT code often warns that a k-mesh, which is shifted off Γ, lacks the crystal's symmetry. For 107 bulk crystals with that warning, the HSE06 gaps were within 0.1 eV of VASP's. Its effect on the slabs is untested.", "warnings": ["Nothing tests how far the two crystals would react in time, or whether this interface could be grown. Other faces, endings or oxygen contents can give very different values."], "caution": "Some of these results are doubtful; see the notes after them.", "substrate": {"formula": "LaYO3", "space_group": "Pnma", "lattice_lengths_A": [6.075, 8.487, 5.868], "face": "(100)", "cells_in_the_ending": 1, "outer_planes_before_relaxing": "O₂, LaO at 0.8 Å, Y₂ at 1.2 Å, LaO at 1.5 Å", "on_the_relaxed_bare_face": "each element's outermost atom lies at a depth of 0.0 Å for O, 0.6 Å for La and 0.8 Å for Y", "hse06_gap_eV": 6.36, "r2scan_rvv10_gap_without_spin_orbit_coupling_eV": 4.99, "spin_orbit_coupling_included": true, "bare_ionisation_energy_eV": 6.52, "bare_electron_affinity_eV": 0.17}, "film": {"formula": "AlAs", "space_group": "F-43m", "lattice_lengths_A": [5.667, 5.667, 5.667], "face": "(100)", "cells_in_the_ending": 2, "outer_planes_before_relaxing": "Al, As₂ at 1.4 Å, Al₂ at 2.8 Å", "on_the_relaxed_bare_face": "each element's outermost atom lies at a depth of 0.0 Å for As and 0.1 Å for Al", "note": "The lattice lengths are the unstrained crystal's, and the bare levels the strained film's.", "hse06_gap_eV": 1.98, "r2scan_rvv10_gap_without_spin_orbit_coupling_eV": 1.76, "spin_orbit_coupling_included": true, "bare_ionisation_energy_eV": 5.88, "bare_electron_affinity_eV": 3.9}, "fit": "6 cells of AlAs(100) on 2 of LaYO₃(100), with [010] along [001], in 99.6 Å² and 204 atoms; the film is strained by +3.5% and −0.2% in the plane and −1.6% along its normal", "values": {"valence_offset_eV": 3.0, "conduction_offset_eV": -1.38, "work_of_separation_J_per_m2": 1.49, "shortest_distance_across_A": 1.76, "interface_dipole_eV": 2.36, "alignment": "straddling (type I), with the lower conduction edge in AlAs and the higher valence edge in AlAs"}, "standard_errors": {}, "definitions": {"valence_offset_eV": "The film's valence edge less the substrate's.", "conduction_offset_eV": "The film's conduction edge less the substrate's.", "work_of_separation_J_per_m2": "The energy to part the interface into two relaxed slabs, with the film still strained.", "shortest_distance_across_A": "The shortest distance between an atom of the substrate and one of the film.", "interface_dipole_eV": "How far joining raises the film's levels against the substrate's, from where a common vacuum level puts them."}, "search": ["the learned potential PET-MAD, with D3's dispersion, relaxed 32 placings of 2 pairs of endings, and has a work of separation of 1.55 J/m² for this one", "LaYO₃ ends, before relaxing and in one cell of its face, in O₂, LaO at 0.8 Å, Y₂ at 1.2 Å, LaO at 1.5 Å", "AlAs(100) is made neutral by a partly filled outer plane, and ends, before relaxing and in 2 cells of its face, in Al, As₂ at 1.4 Å, Al₂ at 2.8 Å"], "other_endings": ["in the same DFT with AlAs ending in As, Al₂ at 1.4 Å, As₂ at 2.8 Å, which ranks 0.48 J/m² behind: valence offset +2.70 eV, conduction offset −1.67 eV, dipole +2.86 eV and work of separation 1.32 J/m², with a bare ionisation energy of 6.68 eV for AlAs and Al–O nearest across (its joined cell's furthest atom, of Al, moved 1.21 Å; less sure, for states deep in a bare slab's gap, a rearranged joined cell and the start of a reaction or of mixing)"], "bonding": "shortest distance across 1.76 Å (Al–O, the film's atom first); contacts within 1.17 times their covalent radii and 0.7 Å of both atoms' shortest: Al–O 4.0 per nm² at 1.76–1.87 Å, As–Y 3.0 per nm² at 3.08–3.55 Å, As–La 3.0 per nm² at 3.12–3.62 Å", "structure": {"cell_A": [[5.868, 0.0, 0.0], [0.0, 16.974, 0.0], [0.0, 0.0, 50.4]], "symbols": "O O O La Y Y La O O O O O O La Y Y La O O O O O O La Y Y La O O O O O O La Y Y La O O O O O O La Y Y La O O O O O O La Y Y La O O O O O O La Y Y La O O O O O O La Y Y La O O O O O O La Y Y La O O O O O O La Y Y La O O O O O O La Y Y La O O O O O O La Y Y La O O O Al As As Al Al As As Al Al As As Al Al As As Al Al As As Al Al As As Al Al As As Al Al As As Al Al As As Al Al As As Al Al As As Al Al As As Al Al As As Al Al As As Al Al As As Al Al As As Al Al As As Al Al As As Al Al As As Al Al As As Al Al As As Al", "substrate_atoms": 120, "positions_from_the_learned_potential_A": [[5.12, 4.11, 7.25], [5.12, 0.13, 7.25], [2.28, 2.12, 7.72], [5.82, 6.36, 7.9], [3.1, 0.1, 8.11], [3.1, 4.14, 8.11], [0.06, 2.12, 8.2], [3.57, 6.36, 8.32], [1.27, 4.88, 9.27], [1.27, 7.86, 9.27], [4.01, 3.69, 9.98], [4.01, 0.55, 9.98], [0.77, 2.12, 10.66], [2.8, 6.37, 10.75], [0.03, 0.01, 11.07], [0.03, 4.23, 11.07], [3.02, 2.12, 11.43], [5.15, 6.37, 11.37], [1.81, 4.83, 12.27], [1.81, 7.9, 12.27], [4.74, 3.66, 12.95], [4.74, 0.59, 12.95], [2.17, 2.12, 13.76], [0.09, 6.37, 13.83], [2.93, 0.0, 14.13], [2.93, 4.24, 14.13], [5.77, 2.12, 14.43], [3.7, 6.37, 14.49], [1.13, 4.83, 15.31], [1.13, 7.9, 15.31], [4.06, 3.66, 15.99], [4.06, 0.59, 15.99], [0.76, 2.12, 16.8], [2.84, 6.37, 16.86], [0.0, 0.0, 17.17], [0.0, 4.24, 17.17], [3.03, 2.12, 17.47], [5.1, 6.37, 17.53], [1.81, 4.83, 18.34], [1.81, 7.9, 18.34], [4.74, 3.66, 19.03], [4.74, 0.59, 19.03], [2.19, 2.14, 19.79], [0.09, 6.35, 19.94], [2.89, 0.05, 20.12], [2.93, 4.21, 20.23], [5.82, 2.1, 20.44], [3.67, 6.32, 20.64], [0.96, 4.63, 21.26], [1.24, 7.85, 21.52], [3.93, 3.53, 22.2], [3.81, 0.48, 22.18], [0.65, 2.04, 22.78], [2.96, 6.36, 23.03], [5.73, 16.89, 23.21], [5.81, 4.22, 23.14], [2.73, 1.94, 23.59], [5.2, 6.34, 23.26], [1.95, 4.39, 24.07], [2.36, 8.44, 24.15], [5.12, 12.59, 7.25], [5.12, 8.62, 7.25], [2.28, 10.61, 7.72], [5.82, 14.85, 7.9], [3.1, 8.58, 8.11], [3.1, 12.63, 8.11], [0.06, 10.61, 8.2], [3.57, 14.85, 8.32], [1.27, 13.36, 9.27], [1.27, 16.34, 9.27], [4.01, 12.18, 9.98], [4.01, 9.03, 9.98], [0.77, 10.61, 10.66], [2.8, 14.85, 10.75], [0.03, 8.5, 11.07], [0.03, 12.72, 11.07], [3.02, 10.61, 11.43], [5.15, 14.85, 11.37], [1.81, 13.32, 12.27], [1.81, 16.39, 12.27], [4.74, 12.14, 12.95], [4.74, 9.07, 12.95], [2.17, 10.61, 13.76], [0.09, 14.85, 13.83], [2.93, 8.49, 14.13], [2.93, 12.73, 14.13], [5.77, 10.61, 14.43], [3.7, 14.85, 14.49], [1.13, 13.32, 15.31], [1.13, 16.39, 15.31], [4.06, 12.14, 15.99], [4.06, 9.07, 15.99], [0.76, 10.61, 16.8], [2.84, 14.85, 16.86], [0.0, 8.49, 17.17], [0.0, 12.73, 17.17], [3.03, 10.61, 17.47], [5.1, 14.85, 17.53], [1.81, 13.32, 18.34], [1.81, 16.39, 18.34], [4.74, 12.14, 19.03], [4.74, 9.07, 19.03], [2.22, 10.59, 20.03], [0.05, 14.84, 19.96], [2.97, 8.45, 20.2], [2.94, 12.73, 20.13], [5.75, 10.66, 20.58], [3.61, 14.88, 20.28], [1.22, 13.25, 21.45], [0.96, 16.57, 21.24], [4.24, 12.22, 21.99], [4.26, 9.12, 22.02], [0.66, 10.68, 23.05], [2.89, 14.96, 22.57], [0.11, 8.43, 23.31], [0.11, 12.92, 23.4], [2.95, 10.74, 23.19], [5.14, 14.84, 22.93], [2.19, 13.58, 24.21], [1.66, 16.3, 24.13], [1.86, 1.08, 42.91], [0.24, 2.68, 43.15], [3.51, 5.15, 43.14], [4.81, 1.08, 41.71], [1.88, 3.91, 41.7], [3.34, 2.49, 40.27], [0.43, 5.34, 40.28], [1.88, 1.08, 38.89], [4.82, 3.91, 38.89], [0.42, 2.5, 37.49], [3.35, 5.33, 37.49], [4.82, 6.74, 36.1], [1.88, 3.91, 36.1], [3.35, 2.5, 34.71], [0.42, 5.33, 34.71], [1.88, 1.08, 33.31], [4.82, 3.91, 33.31], [0.42, 2.5, 31.92], [3.35, 5.33, 31.92], [4.81, 6.75, 30.54], [1.91, 3.88, 30.54], [3.34, 2.48, 29.07], [0.43, 5.29, 29.21], [1.86, 6.75, 27.86], [4.83, 3.95, 27.76], [0.3, 2.5, 26.18], [3.62, 5.7, 26.45], [1.86, 4.29, 25.83], [1.86, 12.39, 42.91], [0.24, 14.0, 43.15], [3.51, 16.46, 43.14], [4.81, 12.4, 41.71], [1.88, 15.22, 41.7], [3.34, 13.8, 40.27], [0.43, 16.66, 40.28], [1.88, 12.4, 38.89], [4.82, 15.23, 38.89], [0.42, 13.82, 37.49], [3.35, 16.64, 37.49], [4.82, 1.08, 36.1], [1.88, 15.23, 36.1], [3.35, 13.82, 34.71], [0.42, 16.64, 34.71], [1.88, 12.4, 33.31], [4.82, 15.23, 33.31], [0.42, 13.82, 31.92], [3.35, 16.64, 31.92], [4.83, 1.08, 30.49], [1.88, 15.23, 30.51], [3.31, 13.81, 29.11], [0.47, 16.67, 29.1], [1.95, 1.02, 27.58], [4.82, 15.25, 27.78], [0.17, 13.68, 26.39], [3.58, 16.63, 26.22], [1.9, 14.99, 25.38], [1.86, 6.73, 42.91], [0.24, 8.34, 43.15], [3.51, 10.8, 43.14], [4.81, 6.74, 41.71], [1.88, 9.57, 41.7], [3.34, 8.14, 40.27], [0.43, 11.0, 40.28], [1.88, 6.74, 38.89], [4.82, 9.57, 38.89], [0.42, 8.16, 37.49], [3.35, 10.99, 37.49], [4.82, 12.4, 36.1], [1.88, 9.57, 36.1], [3.35, 8.16, 34.71], [0.42, 10.99, 34.71], [1.88, 6.74, 33.31], [4.82, 9.57, 33.31], [0.42, 8.16, 31.92], [3.35, 10.99, 31.92], [4.8, 12.42, 30.51], [1.86, 9.6, 30.56], [3.32, 8.21, 29.21], [0.43, 10.99, 29.15], [1.84, 12.39, 27.66], [4.83, 9.58, 27.8], [0.16, 7.91, 26.42], [3.45, 10.96, 26.26], [2.17, 8.97, 25.82]], "relaxed_positions_A": [[5.12, 4.11, 7.25], [5.12, 0.13, 7.25], [2.28, 2.12, 7.72], [5.82, 6.36, 7.9], [3.1, 0.1, 8.11], [3.1, 4.14, 8.11], [0.06, 2.12, 8.2], [3.57, 6.36, 8.32], [1.27, 4.88, 9.27], [1.27, 7.86, 9.27], [4.01, 3.69, 9.98], [4.01, 0.55, 9.98], [0.77, 2.12, 10.66], [2.8, 6.37, 10.75], [0.03, 0.01, 11.07], [0.03, 4.23, 11.07], [3.02, 2.12, 11.43], [5.15, 6.37, 11.37], [1.81, 4.83, 12.27], [1.81, 7.9, 12.27], [4.74, 3.66, 12.95], [4.74, 0.59, 12.95], [2.17, 2.12, 13.76], [0.09, 6.37, 13.83], [2.93, 0.0, 14.13], [2.93, 4.24, 14.13], [5.77, 2.12, 14.43], [3.7, 6.37, 14.49], [1.13, 4.83, 15.31], [1.13, 7.9, 15.31], [4.06, 3.66, 15.99], [4.06, 0.59, 15.99], [0.76, 2.12, 16.8], [2.84, 6.37, 16.86], [0.0, 0.0, 17.17], [0.0, 4.24, 17.17], [3.03, 2.12, 17.47], [5.1, 6.37, 17.53], [1.81, 4.83, 18.34], [1.81, 7.9, 18.34], [4.74, 3.66, 19.03], [4.74, 0.59, 19.03], [2.18, 2.14, 19.8], [0.08, 6.37, 19.96], [2.89, 0.06, 20.12], [2.93, 4.22, 20.23], [5.81, 2.1, 20.47], [3.65, 6.33, 20.61], [0.97, 4.64, 21.27], [1.22, 7.9, 21.5], [3.95, 3.54, 22.17], [3.84, 0.48, 22.16], [0.65, 2.04, 22.8], [2.96, 6.38, 23.02], [5.75, 16.88, 23.24], [5.81, 4.23, 23.15], [2.76, 1.94, 23.58], [5.2, 6.36, 23.21], [1.93, 4.44, 24.09], [2.37, 8.45, 24.14], [5.12, 12.59, 7.25], [5.12, 8.62, 7.25], [2.28, 10.61, 7.72], [5.82, 14.85, 7.9], [3.1, 8.58, 8.11], [3.1, 12.63, 8.11], [0.06, 10.61, 8.2], [3.57, 14.85, 8.32], [1.27, 13.36, 9.27], [1.27, 16.34, 9.27], [4.01, 12.18, 9.98], [4.01, 9.03, 9.98], [0.77, 10.61, 10.66], [2.8, 14.85, 10.75], [0.03, 8.5, 11.07], [0.03, 12.72, 11.07], [3.02, 10.61, 11.43], [5.15, 14.85, 11.37], [1.81, 13.32, 12.27], [1.81, 16.39, 12.27], [4.74, 12.14, 12.95], [4.74, 9.07, 12.95], [2.17, 10.61, 13.76], [0.09, 14.85, 13.83], [2.93, 8.49, 14.13], [2.93, 12.73, 14.13], [5.77, 10.61, 14.43], [3.7, 14.85, 14.49], [1.13, 13.32, 15.31], [1.13, 16.39, 15.31], [4.06, 12.14, 15.99], [4.06, 9.07, 15.99], [0.76, 10.61, 16.8], [2.84, 14.85, 16.86], [0.0, 8.49, 17.17], [0.0, 12.73, 17.17], [3.03, 10.61, 17.47], [5.1, 14.85, 17.53], [1.81, 13.32, 18.34], [1.81, 16.39, 18.34], [4.74, 12.14, 19.03], [4.74, 9.07, 19.03], [2.22, 10.59, 19.99], [0.04, 14.84, 19.99], [2.97, 8.47, 20.21], [2.94, 12.72, 20.12], [5.75, 10.67, 20.6], [3.59, 14.88, 20.26], [1.22, 13.22, 21.44], [0.98, 16.58, 21.25], [4.23, 12.24, 21.98], [4.26, 9.14, 22.02], [0.65, 10.69, 23.05], [2.91, 14.94, 22.56], [0.11, 8.45, 23.31], [0.11, 12.93, 23.4], [2.95, 10.78, 23.21], [5.17, 14.85, 22.84], [2.22, 13.54, 24.2], [1.66, 16.24, 24.14], [1.9, 1.06, 42.95], [0.27, 2.67, 43.19], [3.55, 5.13, 43.18], [4.85, 1.07, 41.75], [1.92, 3.89, 41.74], [3.37, 2.47, 40.31], [0.46, 5.32, 40.32], [1.92, 1.07, 38.93], [4.85, 3.9, 38.93], [0.45, 2.48, 37.53], [3.39, 5.31, 37.53], [4.85, 6.73, 36.14], [1.92, 3.9, 36.14], [3.39, 2.48, 34.74], [0.45, 5.31, 34.74], [1.92, 1.07, 33.35], [4.85, 3.9, 33.35], [0.45, 2.48, 31.96], [3.39, 5.31, 31.96], [4.84, 6.73, 30.59], [1.96, 3.85, 30.58], [3.38, 2.45, 29.1], [0.47, 5.27, 29.26], [1.91, 6.72, 27.91], [4.88, 3.92, 27.81], [0.34, 2.48, 26.22], [3.65, 5.65, 26.49], [1.86, 4.3, 25.84], [1.9, 12.38, 42.95], [0.27, 13.98, 43.19], [3.55, 16.45, 43.18], [4.85, 12.38, 41.75], [1.92, 15.21, 41.74], [3.37, 13.78, 40.31], [0.46, 16.64, 40.32], [1.92, 12.38, 38.93], [4.85, 15.21, 38.93], [0.45, 13.8, 37.53], [3.39, 16.63, 37.53], [4.85, 1.07, 36.14], [1.92, 15.21, 36.14], [3.39, 13.8, 34.74], [0.45, 16.63, 34.74], [1.92, 12.38, 33.35], [4.85, 15.21, 33.35], [0.45, 13.8, 31.96], [3.39, 16.63, 31.96], [4.88, 1.05, 30.53], [1.93, 15.2, 30.55], [3.35, 13.78, 29.13], [0.52, 16.64, 29.13], [2.0, 0.99, 27.61], [4.87, 15.22, 27.8], [0.2, 13.65, 26.4], [3.62, 16.61, 26.22], [1.94, 14.95, 25.39], [1.9, 6.72, 42.95], [0.27, 8.32, 43.19], [3.55, 10.79, 43.18], [4.85, 6.73, 41.75], [1.92, 9.55, 41.74], [3.37, 8.13, 40.31], [0.46, 10.98, 40.32], [1.92, 6.73, 38.93], [4.85, 9.55, 38.93], [0.45, 8.14, 37.53], [3.39, 10.97, 37.53], [4.85, 12.38, 36.14], [1.92, 9.55, 36.14], [3.39, 8.14, 34.74], [0.45, 10.97, 34.74], [1.92, 6.73, 33.35], [4.85, 9.55, 33.35], [0.45, 8.14, 31.96], [3.39, 10.97, 31.96], [4.84, 12.4, 30.54], [1.89, 9.58, 30.6], [3.37, 8.18, 29.24], [0.46, 10.97, 29.17], [1.88, 12.36, 27.68], [4.87, 9.54, 27.81], [0.21, 7.88, 26.44], [3.49, 10.93, 26.27], [2.21, 8.95, 25.83]], "largest_force_eV_per_A": 0.028}, "notes_on_the_results": {"warnings": ["AlAs's bare levels, and so the dipole, are those of its partly filled plane, and may be far from a real surface's. So may the line-up, where the crystals hardly bond.", "Alone, the slab of AlAs has rearranged, moving an atom of Al by 1.4 Å. Its bare levels are that slab's, and the work is measured against it."]}, "run_times": ["structure search with the learned potential PET-MAD and D3 (204 atoms): 511 s on 16 vCPUs (AMD EPYC).", "r²SCAN+rVV10 potentials and edges of a bulk crystal in our DFT code, 2 runs (2 to 20 atoms): 4 to 8 s each on 16 vCPUs (AMD EPYC).", "HSE06 band edges of a bulk crystal in our DFT code (20 atoms): 29 s on 60 vCPUs (AMD EPYC).", "HSE06 band edges of a bulk crystal in our DFT code (2 atoms): 6 s on 16 vCPUs (AMD EPYC).", "r²SCAN+rVV10 relaxation of a slab in our DFT code, 5 runs (84 to 204 atoms): 223 to 2,375 s each on 16 vCPUs (Intel Xeon).", "r²SCAN+rVV10 single point of a slab in our DFT code, 5 runs (84 to 204 atoms): 52 to 560 s each on 16 vCPUs (Intel Xeon)."]}